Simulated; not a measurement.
{"material": "ZrRh3", "structure_type": "space group Pm-3m", "space_group": "Pm-3m (221)", "method": "Plane-wave PAW DFT, on a perfect, fully ordered crystal. r²SCAN, PBEsol and RPBE each relaxed it at 0 K within its space group, and searched its primitive cell for a lower electronic or magnetic state. Each keeps its own lattice. The main method is r²SCAN, whose lattice and moments any further method takes, with no such search. Spin–orbit coupling is left out unless it's named. The values are thermal means at 295 K over the interpolated bands' Fermi surface, of both spins. ρλ is the resistivity times the mean free path if every state has the same path, and at equal specularity and reflection a lower one usually means that walls and grain boundaries cost less. Its mean is that of the mean conductivity. The ballistic conductance is per area of the named plane. Sheets are counted in the double-zone scheme where the space group sticks bands together. These values have no lab check of their own.", "conventional_cell_by_method": {"r²SCAN": {"a_A": 3.93}, "PBEsol": {"a_A": 3.9048}, "RPBE": {"a_A": 3.9808}}, "primitive_cell_in_r²SCAN": {"vectors_A": [[3.93, 0.0, 0.0], [0.0, 3.93, 0.0], [0.0, 0.0, 3.93]], "fractional_sites": [["Zr", 0.0, 0.0, 0.0], ["Rh", 0.0, 0.5, 0.5], ["Rh", 0.5, 0.0, 0.5], ["Rh", 0.5, 0.5, 0.0]]}, "by_method": {"r²SCAN": {"rho_lambda_1e-16_ohm_m2": 7.35, "ballistic_conductance_1e15_S_m2": {"(001)": 0.988, "(110)": 1.01, "(111)": 1.05, "mean over all planes": 1.02}, "area_of_both_spins_per_A2": 41.6, "mean_speed_1e5_m_s": 5.68, "states_per_eV_and_atom": 0.814}, "PBEsol": {"rho_lambda_1e-16_ohm_m2": 7.08, "ballistic_conductance_1e15_S_m2": {"(001)": 1.04, "(110)": 1.05, "(111)": 1.08, "mean over all planes": 1.06}, "area_of_both_spins_per_A2": 43.2, "mean_speed_1e5_m_s": 5.42, "states_per_eV_and_atom": 0.885}, "RPBE": {"rho_lambda_1e-16_ohm_m2": 7.42, "ballistic_conductance_1e15_S_m2": {"(001)": 0.986, "(110)": 1.0, "(111)": 1.03, "mean over all planes": 1.01}, "area_of_both_spins_per_A2": 41.2, "mean_speed_1e5_m_s": 5.1, "states_per_eV_and_atom": 0.947}, "r²SCAN with spin–orbit coupling": {"rho_lambda_1e-16_ohm_m2": 7.43, "ballistic_conductance_1e15_S_m2": {"(001)": 0.979, "(110)": 1.0, "(111)": 1.03, "mean over all planes": 1.01}, "area_of_both_spins_per_A2": 41.1, "mean_speed_1e5_m_s": 5.6, "states_per_eV_and_atom": 0.814}, "LAK": {"rho_lambda_1e-16_ohm_m2": 7.41, "ballistic_conductance_1e15_S_m2": {"(001)": 0.972, "(110)": 1.0, "(111)": 1.04, "mean over all planes": 1.01}, "area_of_both_spins_per_A2": 41.3, "mean_speed_1e5_m_s": 5.76, "states_per_eV_and_atom": 0.789}, "TASK": {"rho_lambda_1e-16_ohm_m2": 7.25, "ballistic_conductance_1e15_S_m2": {"(001)": 0.994, "(110)": 1.03, "(111)": 1.06, "mean over all planes": 1.03}, "area_of_both_spins_per_A2": 42.2, "mean_speed_1e5_m_s": 5.85, "states_per_eV_and_atom": 0.791}, "HSE06": {"rho_lambda_1e-16_ohm_m2": 8.02, "ballistic_conductance_1e15_S_m2": {"(001)": 0.881, "(110)": 0.928, "(111)": 0.968, "mean over all planes": 0.935}, "area_of_both_spins_per_A2": 38.1, "mean_speed_1e5_m_s": 6.85, "states_per_eV_and_atom": 0.598}}, "mean_rho_lambda": {"range_across_methods_as_percent_of_their_mean": 13.0, "over_copper's_in_the_same_functional": {"r²SCAN": 1.12, "PBEsol": 1.09, "RPBE": 1.07, "r²SCAN with spin–orbit coupling": 1.13, "LAK": 1.12, "TASK": 1.1, "HSE06": 1.22}}, "sheets_in_r²SCAN_at_0_K_with_at_least_1_percent_of_the_area": [{"copies": 1, "form": "closed, around holes", "percent_of_the_area": 32.0, "mean_speed_1e5_m_s": 4.79}, {"copies": 1, "form": "closed, around holes", "percent_of_the_area": 14.0, "mean_speed_1e5_m_s": 5.08}, {"copies": 1, "form": "closed, around holes", "percent_of_the_area": 12.0, "mean_speed_1e5_m_s": 4.37}, {"copies": 3, "form": "closed, around electrons", "percent_of_the_area": 21.0, "mean_speed_1e5_m_s": 5.06}, {"copies": 1, "form": "closed, around holes", "percent_of_the_area": 6.4, "mean_speed_1e5_m_s": 8.42}, {"copies": 1, "form": "closed, around holes", "percent_of_the_area": 5.5, "mean_speed_1e5_m_s": 9.02}, {"copies": 1, "form": "closed, around holes", "percent_of_the_area": 3.7, "mean_speed_1e5_m_s": 8.47}, {"copies": 1, "form": "closed, around holes", "percent_of_the_area": 2.6, "mean_speed_1e5_m_s": 7.96}, {"copies": 1, "form": "closed, around holes", "percent_of_the_area": 2.4, "mean_speed_1e5_m_s": 8.72}], "percent_of_the_projected_states_within_0.1_eV_of_the_Fermi_level_in_r²SCAN": {"Zr s": 10, "Zr d": 20, "Rh s": 5, "Rh p": 5, "Rh d": 61}, "run_times": ["r²SCAN relaxation of the crystal, with a search for lower electronic states, in the DFT code (4 atoms): 21 s on 32 vCPUs (AMD EPYC).", "PBEsol relaxation of the crystal, with a search for lower electronic states, in the DFT code (4 atoms): 33 s on 32 vCPUs (Intel Xeon).", "RPBE relaxation of the crystal, with a search for lower electronic states, in the DFT code (4 atoms): 39 s on 32 vCPUs (Intel Xeon).", "r²SCAN Fermi surface, in the DFT code (4 atoms): 7 s on 16 vCPUs (AMD EPYC).", "PBEsol Fermi surface, in the DFT code (4 atoms): 6 s on 16 vCPUs (AMD EPYC).", "RPBE Fermi surface, in the DFT code (4 atoms): 4 s on 16 vCPUs (AMD EPYC).", "r²SCAN with spin–orbit coupling Fermi surface, in the DFT code (4 atoms): 11 s on 16 vCPUs (AMD EPYC).", "LAK Fermi surface, in the DFT code (4 atoms): 16 s on 16 vCPUs (Intel Xeon).", "TASK Fermi surface, in the DFT code (4 atoms): 6 s on 16 vCPUs (AMD EPYC).", "HSE06 Fermi surface, in the DFT code (4 atoms): 40 s on 16 vCPUs (Intel Xeon)."]}